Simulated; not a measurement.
{"series": "Ordered monolayers: R = octyl; bare Co(0001); 5.44 molecules per nm²", "what_changes": "the head", "about": "These values are gathered from the members' own records, and the series may have further members that aren't given here. A pair of members is compared in the methods that have both. The methods disagree on it if two put it in opposite orders, each by more than any stated margin, and it's otherwise too close to tell if one is within that margin. Signs are counted likewise. A percentage is null where the mean size is within the margin. Agreement between methods doesn't show that they're right.", "quantities": [{"quantity": "the energy of the equation, per molecule, in eV", "methods_and_checks": ["Plane-wave PAW DFT in VASP 6.6.1, at 0 K with no vibrations. rev-vdW-DF2 relaxed the structures, and r²SCAN+rVV10, optB88-vdW and BEEF-vdW are single points on those. These calculations missed our marks against measured monolayers, as their changes of work function are off by 69 to 87%, mostly too negative, and their energies are unchecked. A second, harder search of 55 random layers found a packing over 0.1 eV lower for 3 of them, by up to 0.3 eV (16%). It moved their changes of work function, which depend strongly on the packing, by about 0.14 eV (12%) on average, and by up to 1.6 eV."], "members": [{"member": "R–COOH → RCOO* + ½ H₂", "rev-vdW-DF2": -1.59, "r²SCAN+rVV10": -1.69, "optB88-vdW": -1.98, "BEEF-vdW": -1.07}, {"member": "R–C≡CH → RCC* + ½ H₂", "rev-vdW-DF2": -2.55, "r²SCAN+rVV10": -2.5, "optB88-vdW": -2.63, "BEEF-vdW": -1.61}, {"member": "R–NH₂ → RNH₂*", "rev-vdW-DF2": -1.29, "r²SCAN+rVV10": -1.33, "optB88-vdW": -1.58, "BEEF-vdW": -0.77}, {"member": "R–OH → RO* + ½ H₂", "rev-vdW-DF2": -1.22, "r²SCAN+rVV10": -1.31, "optB88-vdW": -1.54, "BEEF-vdW": -0.71}, {"member": "R–SH → RS* + ½ H₂", "rev-vdW-DF2": -2.33, "r²SCAN+rVV10": -2.35, "optB88-vdW": -2.55, "BEEF-vdW": -1.68}], "agreement": {"margin": 0.1, "all methods": {"on_each_member's_sign": {"agree": 5, "disagree": 0}, "on_each_pair's_order": {"agree": 8, "disagree": 0, "too_close_to_tell": 2}}, "r²SCAN+rVV10 against rev-vdW-DF2": {"on_each_member's_sign": {"agree": 5, "disagree": 0}, "on_each_pair's_order": {"agree": 9, "disagree": 0, "too_close_to_tell": 1}, "mean_difference": -0.04, "mean_absolute_difference_as_percent_of_the_mean_size": 3.3, "mean_absolute_difference_in_changes_between_members_as_percent_of_their_mean_size": 10.0}, "optB88-vdW against rev-vdW-DF2": {"on_each_member's_sign": {"agree": 5, "disagree": 0}, "on_each_pair's_order": {"agree": 8, "disagree": 0, "too_close_to_tell": 2}, "mean_difference": -0.26, "mean_absolute_difference_as_percent_of_the_mean_size": 14.5, "mean_absolute_difference_in_changes_between_members_as_percent_of_their_mean_size": 19.5}, "BEEF-vdW against rev-vdW-DF2": {"on_each_member's_sign": {"agree": 5, "disagree": 0}, "on_each_pair's_order": {"agree": 8, "disagree": 0, "too_close_to_tell": 2}, "mean_difference": 0.628, "mean_absolute_difference_as_percent_of_the_mean_size": 35.0, "mean_absolute_difference_in_changes_between_members_as_percent_of_their_mean_size": 26.8}}}, {"quantity": "the change of work function, in eV", "methods_and_checks": ["Plane-wave PAW DFT in VASP 6.6.1, at 0 K with no vibrations. rev-vdW-DF2 relaxed the structures, and r²SCAN+rVV10, optB88-vdW and BEEF-vdW are single points on those. These calculations missed our marks against measured monolayers, as their changes of work function are off by 69 to 87%, mostly too negative, and their energies are unchecked. A second, harder search of 55 random layers found a packing over 0.1 eV lower for 3 of them, by up to 0.3 eV (16%). It moved their changes of work function, which depend strongly on the packing, by about 0.14 eV (12%) on average, and by up to 1.6 eV."], "members": [{"member": "R–COOH → RCOO* + ½ H₂", "rev-vdW-DF2": -1.62, "r²SCAN+rVV10": -1.63, "optB88-vdW": -1.54, "BEEF-vdW": -1.4}, {"member": "R–C≡CH → RCC* + ½ H₂", "rev-vdW-DF2": -1.47, "r²SCAN+rVV10": -1.5, "optB88-vdW": -1.41, "BEEF-vdW": -1.24}, {"member": "R–NH₂ → RNH₂*", "rev-vdW-DF2": -3.2, "r²SCAN+rVV10": -3.29, "optB88-vdW": -3.18, "BEEF-vdW": -3.12}, {"member": "R–OH → RO* + ½ H₂", "rev-vdW-DF2": -2.08, "r²SCAN+rVV10": -2.15, "optB88-vdW": -2.03, "BEEF-vdW": -1.9}, {"member": "R–SH → RS* + ½ H₂", "rev-vdW-DF2": -1.73, "r²SCAN+rVV10": -1.75, "optB88-vdW": -1.68, "BEEF-vdW": -1.52}], "agreement": {"margin": 0.3, "all methods": {"on_each_member's_sign": {"agree": 5, "disagree": 0}, "on_each_pair's_order": {"agree": 7, "disagree": 0, "too_close_to_tell": 3}}, "r²SCAN+rVV10 against rev-vdW-DF2": {"on_each_member's_sign": {"agree": 5, "disagree": 0}, "on_each_pair's_order": {"agree": 7, "disagree": 0, "too_close_to_tell": 3}, "mean_difference": -0.044, "mean_absolute_difference_as_percent_of_the_mean_size": 2.2, "mean_absolute_difference_in_changes_between_members_as_percent_of_their_mean_size": 5.4}, "optB88-vdW against rev-vdW-DF2": {"on_each_member's_sign": {"agree": 5, "disagree": 0}, "on_each_pair's_order": {"agree": 7, "disagree": 0, "too_close_to_tell": 3}, "mean_difference": 0.052, "mean_absolute_difference_as_percent_of_the_mean_size": 2.6, "mean_absolute_difference_in_changes_between_members_as_percent_of_their_mean_size": 3.3}, "BEEF-vdW against rev-vdW-DF2": {"on_each_member's_sign": {"agree": 5, "disagree": 0}, "on_each_pair's_order": {"agree": 7, "disagree": 0, "too_close_to_tell": 3}, "mean_difference": 0.184, "mean_absolute_difference_as_percent_of_the_mean_size": 9.1, "mean_absolute_difference_in_changes_between_members_as_percent_of_their_mean_size": 8.7}}}]}